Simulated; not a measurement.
{"material": "Fd-3m Si(110) on F-43m BeTe(110)", "family": "junctions of semiconductors and insulators", "design": {"substrate": "BeTe", "film": "Si", "fit": 1}, "method": "One abrupt interface between two stoichiometric slabs in vacuum, at 0 K, with the film strained to the substrate. Indices are on the axes of each space group's standard setting. Each crystal was relaxed beforehand in r²SCAN+rVV10 in VASP. The learned potential PET-MAD ranked its faces and endings, and with D3 chose the arrangement, and but for magnetic metals and some other magnets set the film's thinning and inner displacements and each slab's far face, which DFT holds as they are. r²SCAN+rVV10 in our DFT code (PAW, 480 eV, dipole correction) relaxed up to 6 Å on each side of the interface, and the same atoms of each slab alone, for up to three pairs of endings. The values are those of the pair with the highest work of separation less the cost of its two cuts, which is the potential's less what the bare slabs gain in DFT. Band edges are those of the unstrained bulk crystals in HSE06, plus any spin–orbit shift from r²SCAN in VASP, lined up by the atoms' potentials in each slab's middle, and followed to the interface along any field there.", "check_against_measurements": {"summary": "The valence offsets were compared with published measurements on 103 pairs, whatever face was measured, and the conduction offsets on 40, many of them derived from measured gaps. They were 0.91 and 0.93 eV off (root mean square). Half of the valence offsets were within 0.38 eV, but 19 missed by over 1 eV, and the worst by 3.9 eV. Sorted afterwards, those with a face that is said to be made neutral by a partly filled plane, or with a warning of a field, did no better than predicting no change, and those with a gap of over 6 eV were about 1.2 eV off. The work and the dipole are unchecked. About a fifth of the library was added after this comparison: most of its magnets, ordered alloys and semimetals, every crystal of over 24 atoms, and those with Pr, Nd or a noble gas.", "properties": {"valence offset": {"bar": "missed, with a mean error in a change of 0.92 eV, against a bar of 0.35 and 1.76 for predicting no change", "least_change_taken_as_resolved": "0.95 eV"}, "conduction offset": {"bar": "missed, with a mean error in a change of 0.70 eV, against a bar of 0.35 and 1.42 for predicting no change", "least_change_taken_as_resolved": "0.95 eV"}}}, "known_limit": "Our DFT code often warns that a k-mesh, which is shifted off Γ, lacks the crystal's symmetry. For 107 bulk crystals with that warning, the HSE06 gaps were within 0.1 eV of VASP's. Its effect on the slabs is untested.", "warnings": ["Nothing tests how far the two crystals would react in time, or whether this interface could be grown. Other faces, endings or oxygen contents can give very different values."], "caution": "Some of these results are doubtful; see the notes after them.", "substrate": {"formula": "BeTe", "space_group": "F-43m", "lattice_lengths_A": [5.645, 5.645, 5.645], "face": "(110)", "cells_in_the_ending": 1, "outer_planes_before_relaxing": "BeTe, BeTe at 2.0 Å", "on_the_relaxed_bare_face": "each element's outermost atom lies at a depth of 0.0 Å for Te and 0.6 Å for Be", "hse06_gap_eV": 2.38, "r2scan_rvv10_gap_without_spin_orbit_coupling_eV": 2.3, "spin_orbit_coupling_included": true, "bare_ionisation_energy_eV": 5.42, "bare_electron_affinity_eV": 3.03}, "film": {"formula": "Si", "space_group": "Fd-3m", "lattice_lengths_A": [5.431, 5.431, 5.431], "face": "(110)", "cells_in_the_ending": 1, "outer_planes_before_relaxing": "Si₂, Si₂ at 1.9 Å", "note": "The lattice lengths are the unstrained crystal's, and the bare levels the strained film's.", "hse06_gap_eV": 1.12, "r2scan_rvv10_gap_without_spin_orbit_coupling_eV": 0.72, "spin_orbit_coupling_included": false, "bare_ionisation_energy_eV": 5.78, "bare_electron_affinity_eV": 4.66}, "fit": "2 cells of Si(110) on 2 of BeTe(110), with [1-12] along [1-1-2], in 45.1 Å² and 92 atoms; the film is strained by +3.9% and +3.9% in the plane and −1.8% along its normal", "values": {"valence_offset_eV": 0.25, "conduction_offset_eV": -1.02, "work_of_separation_J_per_m2": 1.82, "shortest_distance_across_A": 2.22, "interface_dipole_eV": 0.61, "alignment": "straddling (type I), with the lower conduction edge in Si and the higher valence edge in Si"}, "standard_errors": {}, "definitions": {"valence_offset_eV": "The film's valence edge less the substrate's.", "conduction_offset_eV": "The film's conduction edge less the substrate's.", "work_of_separation_J_per_m2": "The energy to part the interface into two relaxed slabs, with the film still strained.", "shortest_distance_across_A": "The shortest distance between an atom of the substrate and one of the film.", "interface_dipole_eV": "How far joining raises the film's levels against the substrate's, from where a common vacuum level puts them."}, "search": ["the learned potential PET-MAD, with D3's dispersion, relaxed 32 placings, and has a work of separation of 1.91 J/m² for this one", "BeTe ends, before relaxing and in one cell of its face, in BeTe, BeTe at 2.0 Å", "Si ends, before relaxing and in one cell of its face, in Si₂, Si₂ at 1.9 Å", "the far face of Si, away from the interface, is capped with hydrogen, which the count of atoms includes"], "other_endings": [], "bonding": "shortest distance across 2.22 Å (Si–Be, the film's atom first); contacts within 1.17 times their covalent radii and 0.7 Å of both atoms' shortest: Si–Be 4.4 per nm² at 2.22 Å, Si–Te 4.4 per nm² at 2.62 Å", "structure": {"cell_A": [[3.992, 5.645, 0.0], [-3.992, 5.645, 0.0], [0.0, 0.0, 56.0]], "symbols": "Be Te Be Te Be Te Be Te Be Te Be Te Be Te Be Te Be Te Be Te Be Te Be Te Be Te Be Te Be Te Be Te Be Te Be Te Be Te Be Te Si Si Si Si Si Si Si Si Si Si Si Si Si Si Si Si Si Si Si Si Si Si Si Si H H Si Si Si Si Si Si Si Si Si Si Si Si Si Si Si Si Si Si Si Si Si Si Si Si H H", "substrate_atoms": 40, "positions_from_the_learned_potential_A": [[-1.99, 8.06, 7.66], [0.01, 1.3, 7.02], [0.0, 0.01, 9.1], [2.0, 4.24, 9.18], [-1.99, 8.46, 11.17], [0.0, 1.4, 11.15], [0.0, 0.0, 13.14], [2.0, 4.23, 13.14], [2.0, 2.82, 15.14], [0.0, 1.41, 15.14], [0.0, 0.0, 17.13], [2.0, 4.23, 17.13], [2.0, 2.82, 19.13], [-0.0, 1.41, 19.13], [3.99, 5.65, 21.11], [1.99, 4.24, 21.12], [-2.0, 8.46, 23.09], [-0.0, 1.41, 23.1], [-0.01, 0.1, 25.17], [1.99, 4.28, 25.06], [2.0, 8.06, 7.66], [0.01, 6.95, 7.02], [0.0, 5.66, 9.1], [-1.99, 4.24, 9.18], [2.0, 8.46, 11.17], [0.0, 7.04, 11.15], [-0.0, 5.64, 13.14], [-2.0, 4.23, 13.14], [2.0, 8.47, 15.14], [0.0, 7.06, 15.14], [0.0, 5.64, 17.13], [-2.0, 4.23, 17.13], [2.0, 8.47, 19.13], [-0.0, 7.06, 19.13], [-0.0, 5.65, 21.11], [-2.0, 4.24, 21.12], [1.99, 8.46, 23.09], [-0.0, 7.05, 23.1], [-0.01, 5.74, 25.17], [-2.0, 4.28, 25.06], [-0.01, 5.62, 47.71], [-2.01, 4.31, 47.71], [1.99, 2.82, 45.88], [-0.01, 7.11, 45.88], [-0.01, 5.65, 44.0], [-2.01, 4.28, 44.0], [1.98, 2.83, 42.12], [-0.02, 7.09, 42.12], [-0.02, 5.65, 40.23], [-2.02, 4.27, 40.23], [1.98, 2.83, 38.35], [-0.02, 7.09, 38.35], [-0.02, 5.65, 36.46], [-2.02, 4.27, 36.46], [1.98, 2.83, 34.57], [-0.02, 7.09, 34.57], [-0.02, 5.65, 32.69], [-2.02, 4.27, 32.69], [1.98, 2.83, 30.8], [-0.02, 7.1, 30.81], [-0.01, 5.67, 28.91], [-2.01, 4.3, 28.94], [-2.0, 8.39, 27.16], [-0.01, 7.05, 26.97], [-0.01, 6.4, 48.98], [-2.0, 3.53, 48.98], [-0.01, 11.27, 47.71], [1.99, 4.31, 47.71], [1.99, 8.46, 45.88], [-0.01, 1.46, 45.88], [3.98, 5.65, 44.0], [1.98, 4.28, 44.0], [1.98, 8.47, 42.12], [-0.02, 1.45, 42.12], [3.97, 5.65, 40.23], [1.98, 4.27, 40.23], [1.98, 8.47, 38.35], [-0.02, 1.45, 38.35], [3.97, 5.65, 36.46], [1.98, 4.27, 36.46], [1.98, 8.47, 34.57], [-0.02, 1.45, 34.57], [3.97, 5.65, 32.69], [1.98, 4.27, 32.69], [1.98, 8.47, 30.8], [-0.02, 1.45, 30.81], [-0.01, 0.03, 28.91], [1.98, 4.3, 28.94], [1.99, 8.39, 27.16], [-0.01, 1.41, 26.97], [-0.01, 0.76, 48.98], [1.99, 3.53, 48.98]], "relaxed_positions_A": [[-1.99, 8.06, 7.66], [0.01, 1.3, 7.02], [0.0, 0.01, 9.1], [2.0, 4.24, 9.18], [-1.99, 8.46, 11.17], [0.0, 1.4, 11.15], [0.0, 0.0, 13.14], [2.0, 4.23, 13.14], [2.0, 2.82, 15.14], [0.0, 1.41, 15.14], [0.0, 0.0, 17.13], [2.0, 4.23, 17.13], [2.0, 2.82, 19.13], [0.0, 1.41, 19.13], [3.99, 5.65, 21.12], [1.99, 4.24, 21.12], [-2.0, 8.46, 23.09], [-0.0, 1.41, 23.1], [-0.01, 0.1, 25.18], [1.99, 4.28, 25.06], [2.0, 8.06, 7.66], [0.01, 6.95, 7.02], [0.0, 5.66, 9.1], [-1.99, 4.24, 9.18], [2.0, 8.46, 11.17], [0.0, 7.04, 11.15], [0.0, 5.64, 13.14], [-2.0, 4.23, 13.14], [2.0, 8.47, 15.14], [0.0, 7.06, 15.14], [0.0, 5.64, 17.13], [-2.0, 4.23, 17.13], [2.0, 8.47, 19.13], [0.0, 7.06, 19.13], [-0.0, 5.65, 21.12], [-2.0, 4.24, 21.12], [1.99, 8.46, 23.1], [-0.0, 7.05, 23.1], [-0.01, 5.74, 25.18], [-2.0, 4.28, 25.06], [0.0, 5.63, 47.74], [-2.0, 4.31, 47.74], [2.0, 2.82, 45.91], [0.0, 7.11, 45.91], [-0.0, 5.66, 44.03], [-2.0, 4.28, 44.03], [1.99, 2.83, 42.15], [-0.01, 7.1, 42.15], [-0.01, 5.65, 40.26], [-2.01, 4.28, 40.26], [1.99, 2.83, 38.38], [-0.01, 7.1, 38.38], [-0.01, 5.65, 36.49], [-2.01, 4.28, 36.49], [1.99, 2.83, 34.6], [-0.01, 7.1, 34.6], [-0.01, 5.65, 32.72], [-2.01, 4.28, 32.72], [1.99, 2.83, 30.83], [-0.01, 7.09, 30.82], [-0.01, 5.67, 28.92], [-2.0, 4.3, 28.95], [-2.0, 8.38, 27.18], [-0.01, 7.04, 26.98], [-0.0, 6.41, 49.01], [-1.99, 3.53, 49.01], [0.0, 11.27, 47.74], [2.0, 4.31, 47.74], [2.0, 8.47, 45.91], [0.0, 1.47, 45.91], [3.99, 5.66, 44.03], [1.99, 4.28, 44.03], [1.99, 8.48, 42.15], [-0.01, 1.45, 42.15], [3.98, 5.65, 40.26], [1.99, 4.28, 40.26], [1.99, 8.48, 38.38], [-0.01, 1.45, 38.38], [3.98, 5.65, 36.49], [1.99, 4.28, 36.49], [1.99, 8.48, 34.6], [-0.01, 1.45, 34.6], [3.98, 5.65, 32.72], [1.99, 4.28, 32.72], [1.99, 8.48, 30.83], [-0.01, 1.45, 30.82], [-0.01, 0.03, 28.92], [1.99, 4.3, 28.95], [1.99, 8.38, 27.18], [-0.01, 1.4, 26.98], [-0.0, 0.76, 49.01], [2.0, 3.53, 49.01]], "largest_force_eV_per_A": 0.016}, "notes_on_the_results": {"warnings": ["Alone, the slab of Si has states deep in its gap, as a face that isn't fully reconstructed does. Its bare levels, the dipole and the work may therefore be far from a real surface's, and so may the line-up where the crystals hardly bond."]}, "run_times": ["structure search with the learned potential PET-MAD and D3 (92 atoms): 185 s on 16 vCPUs (AMD EPYC).", "r²SCAN+rVV10 potentials and edges of a bulk crystal in our DFT code, 2 runs (2 atoms): 4 to 5 s each on 16 vCPUs (AMD EPYC, Intel Xeon).", "HSE06 band edges of a bulk crystal in our DFT code, 2 runs (2 atoms): 6 s each on 16 vCPUs (Intel Xeon).", "r²SCAN+rVV10 relaxation of a slab in our DFT code, 3 runs (40 to 92 atoms): 49 to 197 s each on 16 vCPUs (AMD EPYC).", "r²SCAN+rVV10 single point of a slab in our DFT code, 3 runs (40 to 92 atoms): 18 to 55 s each on 16 vCPUs (AMD EPYC, Intel Xeon)."]}